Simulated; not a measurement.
{"series": "Single impacts of Ar at 75 eV on Si(100)-(2×1), with one F on each dimer atom, along the normal", "what_changes": "the aim", "about": "These values are gathered from the members' own records, and the series may have further members that aren't given here. A pair of members is compared in the methods that have both. The methods disagree on it if two put it in opposite orders, each by more than any stated margin, and it's otherwise too close to tell if one is within that margin. Signs are counted likewise. A percentage is null where the mean size is within the margin. Agreement between methods doesn't show that they're right.", "quantities": [{"quantity": "the share of its energy that the projectile takes away, in %", "methods_and_checks": ["Each value is from one trajectory of a neutral atom into a slab at rest, by Born–Oppenheimer dynamics in VASP in the functional that is named. It hasn't been checked against measurements. The periodic cells are small, which can change what leaves and the damage. Such cells were tested against much larger ones with Ar, on a learned potential. Where either cell lost an atom off its top, both lost as many in about 70%. The counts of broken bonds differed by 28% of their mean. Bonds are judged by distance."], "members": [{"member": "a point 0.1 Å from the highest Si atom", "note": "In r²SCAN: The Ar is reflected, and keeps 1.52 eV (2.0% of its energy). Nothing else leaves within 557 fs. Once relaxed, atoms of the slab that have moved by over 1 Å: 11 Si and 5 F (the deepest began 5.3 Å beneath the host's top), of which 1 took a like atom's place. The furthest move is 11.54 Å. Bonds between its remaining atoms that are broken: 23 Si–Si and 2 Si–F. New ones: 25 Si–Si and 3 Si–F (1.64 to 2.77 Å). Its own record lists a doubt.", "r²SCAN": 2.0}, {"member": "a point 0.1 Å from the highest atom, which is F", "note": "In r²SCAN: The Ar is reflected, and keeps 0.60 eV (0.8% of its energy). Nothing else leaves within 614 fs. Once relaxed, atoms of the slab that have moved by over 1 Å: 9 Si and 5 F (the deepest began 8.0 Å beneath the host's top), of which 3 took a like atom's place. The furthest move is 14.27 Å. Bonds between its remaining atoms that are broken: 20 Si–Si and 1 Si–F. New ones: 18 Si–Si and 2 Si–F (1.65 to 2.72 Å). Its own record lists a doubt.", "r²SCAN": 0.8}, {"member": "a point 0.1 Å from the middle of the widest gap between the top atoms", "note": "In r²SCAN: The Ar hasn't left by the end, when it's 3.2 Å beneath the host's top, with 0.1 eV of kinetic energy. Knocked out through the back: Si. The impact reaches the slab's back, so the slab wasn't relaxed. Its own record lists a doubt.", "r²SCAN": 0.0}, {"member": "point 1 of an evenly scattered sequence", "note": "In r²SCAN: The Ar hasn't left by the end, when it's 3.5 Å beneath the host's top, with 0.1 eV of kinetic energy. Knocked out through the back: Si. The impact reaches the slab's back, so the slab wasn't relaxed. Its own record lists a doubt.", "r²SCAN": 0.0}]}, {"quantity": "the projectile's greatest depth beneath the host's highest atom, in Å", "methods_and_checks": ["Each value is from one trajectory of a neutral atom into a slab at rest, by Born–Oppenheimer dynamics in VASP in the functional that is named. It hasn't been checked against measurements."], "members": [{"member": "a point 0.1 Å from the highest Si atom", "note": "Its own record lists a doubt.", "r²SCAN": 0.15}, {"member": "a point 0.1 Å from the highest atom, which is F", "note": "Its own record lists a doubt.", "r²SCAN": -0.33}, {"member": "a point 0.1 Å from the middle of the widest gap between the top atoms", "note": "Its own record lists a doubt.", "r²SCAN": 3.76}, {"member": "point 1 of an evenly scattered sequence", "note": "Its own record lists a doubt.", "r²SCAN": 4.73}]}, {"quantity": "the greatest kinetic energy of any of the slab's atoms, in eV", "methods_and_checks": ["Each value is from one trajectory of a neutral atom into a slab at rest, by Born–Oppenheimer dynamics in VASP in the functional that is named. It hasn't been checked against measurements."], "members": [{"member": "a point 0.1 Å from the highest Si atom", "note": "Its own record lists a doubt.", "r²SCAN": 36.98}, {"member": "a point 0.1 Å from the highest atom, which is F", "note": "Its own record lists a doubt.", "r²SCAN": 39.34}, {"member": "a point 0.1 Å from the middle of the widest gap between the top atoms", "note": "Its own record lists a doubt.", "r²SCAN": 60.13}, {"member": "point 1 of an evenly scattered sequence", "note": "Its own record lists a doubt.", "r²SCAN": 50.6}]}, {"quantity": "the potential energy at the step with the greatest force on the projectile, in eV", "methods_and_checks": ["Single points in VASP on structures from one r²SCAN trajectory for each member, counted from the slab at rest and the projectile far away. All the methods share those structures, and what an impact leaves is partly chance, so their agreement doesn't make a jump between members a trend. No such energy has been checked against a measurement."], "members": [{"member": "a point 0.1 Å from the highest Si atom", "note": "Its own record lists a doubt.", "r²SCAN": 21.99, "r²SCAN+rVV10": 21.84, "PBEsol": 20.97, "RPBE": 22.22}, {"member": "a point 0.1 Å from the highest atom, which is F", "note": "Its own record lists a doubt.", "r²SCAN": 31.29, "r²SCAN+rVV10": 31.13, "PBEsol": 30.21, "RPBE": 31.63}, {"member": "a point 0.1 Å from the middle of the widest gap between the top atoms", "note": "Its own record lists a doubt.", "r²SCAN": 35.1, "r²SCAN+rVV10": 34.93, "PBEsol": 33.91, "RPBE": 35.6}, {"member": "point 1 of an evenly scattered sequence", "note": "Its own record lists a doubt.", "r²SCAN": 32.95, "r²SCAN+rVV10": 32.75, "PBEsol": 31.64, "RPBE": 33.5}], "agreement": {"margin": 0.2, "all methods": {"on_each_member's_sign": {"agree": 4, "disagree": 0}, "on_each_pair's_order": {"agree": 6, "disagree": 0}}, "r²SCAN+rVV10 against r²SCAN": {"on_each_member's_sign": {"agree": 4, "disagree": 0}, "on_each_pair's_order": {"agree": 6, "disagree": 0}, "mean_difference": -0.17, "mean_absolute_difference_as_percent_of_the_mean_size": 0.6, "mean_absolute_difference_in_changes_between_members_as_percent_of_their_mean_size": 0.4}, "PBEsol against r²SCAN": {"on_each_member's_sign": {"agree": 4, "disagree": 0}, "on_each_pair's_order": {"agree": 6, "disagree": 0}, "mean_difference": -1.15, "mean_absolute_difference_as_percent_of_the_mean_size": 3.8, "mean_absolute_difference_in_changes_between_members_as_percent_of_their_mean_size": 2.4}, "RPBE against r²SCAN": {"on_each_member's_sign": {"agree": 4, "disagree": 0}, "on_each_pair's_order": {"agree": 6, "disagree": 0}, "mean_difference": 0.405, "mean_absolute_difference_as_percent_of_the_mean_size": 1.3, "mean_absolute_difference_in_changes_between_members_as_percent_of_their_mean_size": 2.7}}}, {"quantity": "the lasting energy of the relaxed slab and of all that left it, in eV", "methods_and_checks": ["Single points in VASP on structures from one r²SCAN trajectory for each member, counted from the slab at rest and the projectile far away. All the methods share those structures, and what an impact leaves is partly chance, so their agreement doesn't make a jump between members a trend. No such energy has been checked against a measurement. The periodic cells are small, which can change what leaves and the damage. Such cells were tested against much larger ones with Ar, on a learned potential. Where either cell lost an atom off its top, both lost as many in about 70%. The counts of broken bonds differed by 28% of their mean. Bonds are judged by distance."], "members": [{"member": "a point 0.1 Å from the highest Si atom", "note": "One k-point couples the damage to its periodic images, so each method's value includes +1.69 eV, by which a shifted 2×2 mesh changes r²SCAN's on the same structures. Its own record lists a doubt.", "r²SCAN": 17.52, "r²SCAN+rVV10": 17.25, "PBEsol": 14.57, "RPBE": 16.33}, {"member": "a point 0.1 Å from the highest atom, which is F", "note": "One k-point couples the damage to its periodic images, so each method's value includes +1.16 eV, by which a shifted 2×2 mesh changes r²SCAN's on the same structures. Its own record lists a doubt.", "r²SCAN": 17.5, "r²SCAN+rVV10": 17.34, "PBEsol": 15.43, "RPBE": 16.15}, {"member": "a point 0.1 Å from the middle of the widest gap between the top atoms", "note": "The impact reaches the slab's back, so the slab wasn't relaxed. Its own record lists a doubt."}, {"member": "point 1 of an evenly scattered sequence", "note": "The impact reaches the slab's back, so the slab wasn't relaxed. Its own record lists a doubt."}], "agreement": {"margin": 0.3, "all methods": {"on_each_member's_sign": {"agree": 2, "disagree": 0}, "on_each_pair's_order": {"agree": 0, "disagree": 0, "too_close_to_tell": 1}}, "r²SCAN+rVV10 against r²SCAN": {"on_each_member's_sign": {"agree": 2, "disagree": 0}, "on_each_pair's_order": {"agree": 0, "disagree": 0, "too_close_to_tell": 1}, "mean_difference": -0.215, "mean_absolute_difference_as_percent_of_the_mean_size": 1.2, "mean_absolute_difference_in_changes_between_members_as_percent_of_their_mean_size": null}, "PBEsol against r²SCAN": {"on_each_member's_sign": {"agree": 2, "disagree": 0}, "on_each_pair's_order": {"agree": 0, "disagree": 0, "too_close_to_tell": 1}, "mean_difference": -2.51, "mean_absolute_difference_as_percent_of_the_mean_size": 14.3, "mean_absolute_difference_in_changes_between_members_as_percent_of_their_mean_size": null}, "RPBE against r²SCAN": {"on_each_member's_sign": {"agree": 2, "disagree": 0}, "on_each_pair's_order": {"agree": 0, "disagree": 0, "too_close_to_tell": 1}, "mean_difference": -1.27, "mean_absolute_difference_as_percent_of_the_mean_size": 7.3, "mean_absolute_difference_in_changes_between_members_as_percent_of_their_mean_size": null}}}]}